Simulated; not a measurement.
{"formula": "LaRhCu4", "space_group": "Cmmm", "property": "orbital make-up of the electronic states", "method": {"name": "r²SCAN, with Löwdin's projections of the states", "program": "our DFT code", "known_error": "In our tests on 61 crystals, our DFT code and VASP agreed within 0.05 eV on a centre and 1 point on a share nine times in ten, but another choice of orbitals often changes a share by 10 to 60% of itself, and typically moves a centre by 0.1 eV, or by 0.3 for an early metal's d and 0.7 for a metal's p."}, "notes": ["Our DFT code projects the states on free atoms' orbitals, made orthogonal by Löwdin's method, and our own script averages over energy, so counts and shares are approximate.", "A shell's centre is the mean energy of the middle 80% of its filled states, over all its element's atoms, and its marks are the means around their 10% and 90% points. Its count includes its share of the bonds, so a formally empty shell has one too.", "Energies are from the Fermi level, and states are counted down to −12 eV, or −17 for La 5d. A shell may have gaps between its marks, so its centre is a mean and needn't be a level. Weight in a distant band can pull a mark far out, and the centre too.", "Densities of states are of both spins, and are converged to about 5%, except beside narrow peaks and in dips. Those at the Fermi level are averaged over about 0.1 eV, so beside a steep edge they take in its tail.", "The d shell of La is wide enough to take in part of the neighbours' states, so its weight in the filled states and at the Fermi level can be too high.", "The f shell of La is empty in the free atom, so its count is mixed in from other states, and its weight in the filled states and at the Fermi level depends much on the projection."], "caution": "Some of these results are doubtful; see the notes after them.", "values": {"filled_shells": {"La 5d": {"electrons_per_atom": 2.3, "centre_eV": -3.01, "lower_mark_eV": -5.5, "upper_mark_eV": -0.6}, "La 4f": {"electrons_per_atom": 0.2, "centre_eV": -2.21, "lower_mark_eV": -4.2, "upper_mark_eV": -0.5}, "Rh 4d": {"electrons_per_atom": 8.5, "centre_eV": -2.21, "lower_mark_eV": -4.3, "upper_mark_eV": -1.0}, "Cu 3d": {"electrons_per_atom": 9.7, "centre_eV": -3.17, "lower_mark_eV": -4.3, "upper_mark_eV": -1.9}}, "states_at_the_fermi_level_per_eV_per_atom": 0.31, "mean_states_per_eV_per_atom_in_ranges_from_the_fermi_level": {"−1.5 to 0 eV": 0.68, "−0.3 to 0 eV": 0.34, "0 to 0.3 eV": 0.33, "0 to 1.5 eV": 0.53}, "shares_at_the_fermi_level_percent": {"La 5d": 26, "Rh 4d": 17, "Cu 3d": 14, "La 4f": 3, "the rest": 40}, "states_at_the_fermi_level_per_eV_per_atom_of_its_element": {"La 5d": 0.48, "La 4f": 0.054, "Rh 4d": 0.32, "Cu 3d": 0.067}}, "structure": {"cell": {"a": 4.942, "b": 9.417, "c": 4.025}, "sites": [["La", "2a", 0, 0, 0], ["Rh", "2c", 0.5, 0, 0.5], ["Cu", "4f", 0.25, 0.25, 0.5], ["Cu", "4i", 0, 0.3233, 0]], "relaxed_in": "r²SCAN", "starting_structure": "a guess, made by putting other elements into another crystal's structure, and relaxing or resizing it with learned potentials"}, "ground_state": {"method": "r²SCAN", "program": "our DFT code", "energy_above_hull_meV_per_atom": 0, "magnetic_order": "none"}, "notes_on_the_results": {"notes": ["Within 1.5 eV of the Fermi level the density of states, per eV and atom and averaged over about 0.1 eV, is highest (2.07) at the lower end of that range. Within 1.5 eV of the Fermi level it is lowest (0.31) at +0.10 eV.", "The rest of the states lies in shells that aren't named, such as most elements' outer s, or in no orbital, as between the atoms. At the Fermi level it is so large that the named shells are a poor description. Most metals' empty p shells aren't projected on, so their neighbours' counts and shares take in part of that weight."]}, "run_times": {"this_property": ["Our DFT code, r²SCAN single point with density of states (6 atoms, 576 k-points, 3,600-point k-mesh for the density of states): 24 s on 16 vCPUs (AMD EPYC)."]}}